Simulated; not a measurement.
{"material": "F-43m CdTe(110) on F-43m SiGe(110)", "family": "junctions of semiconductors and insulators", "design": {"substrate": "SiGe", "film": "CdTe", "fit": 1}, "method": "One abrupt interface between two stoichiometric slabs in vacuum, at 0 K, with the film strained to the substrate. Indices are on the axes of each space group's standard setting. Each crystal was relaxed beforehand in r²SCAN+rVV10 in VASP. The learned potential PET-MAD ranked its faces and endings, and with D3 chose the arrangement, and but for magnetic metals and some other magnets set the film's thinning and inner displacements and each slab's far face, which DFT holds as they are. r²SCAN+rVV10 in our DFT code (PAW, 480 eV, dipole correction) relaxed up to 6 Å on each side of the interface, and the same atoms of each slab alone, for up to three pairs of endings. The values are those of the pair with the highest work of separation less the cost of its two cuts, which is the potential's less what the bare slabs gain in DFT. Band edges are those of the unstrained bulk crystals in HSE06, plus any spin–orbit shift from r²SCAN in VASP, lined up by the atoms' potentials in each slab's middle, and followed to the interface along any field there.", "check_against_measurements": {"summary": "The valence offsets were compared with published measurements on 103 pairs, whatever face was measured, and the conduction offsets on 40, many of them derived from measured gaps. They were 0.91 and 0.93 eV off (root mean square). Half of the valence offsets were within 0.38 eV, but 19 missed by over 1 eV, and the worst by 3.9 eV. Sorted afterwards, those with a face that is said to be made neutral by a partly filled plane, or with a warning of a field, did no better than predicting no change, and those with a gap of over 6 eV were about 1.2 eV off. The work and the dipole are unchecked. About a fifth of the library was added after this comparison: most of its magnets, ordered alloys and semimetals, every crystal of over 24 atoms, and those with Pr, Nd or a noble gas.", "properties": {"valence offset": {"bar": "missed, with a mean error in a change of 0.92 eV, against a bar of 0.35 and 1.76 for predicting no change", "least_change_taken_as_resolved": "0.95 eV"}, "conduction offset": {"bar": "missed, with a mean error in a change of 0.70 eV, against a bar of 0.35 and 1.42 for predicting no change", "least_change_taken_as_resolved": "0.95 eV"}}}, "known_limit": "Our DFT code often warns that a k-mesh, which is shifted off Γ, lacks the crystal's symmetry. For 107 bulk crystals with that warning, the HSE06 gaps were within 0.1 eV of VASP's. Its effect on the slabs is untested.", "warnings": ["Nothing tests how far the two crystals would react in time, or whether this interface could be grown. Other faces, endings or oxygen contents can give very different values."], "caution": "Some of these results are doubtful; see the notes after them.", "substrate": {"formula": "SiGe", "space_group": "F-43m", "lattice_lengths_A": [5.53, 5.53, 5.53], "face": "(110)", "cells_in_the_ending": 1, "outer_planes_before_relaxing": "SiGe, SiGe at 2.0 Å", "on_the_relaxed_bare_face": "each element's outermost atom lies at a depth of 0.0 Å for Ge and 0.8 Å for Si", "hse06_gap_eV": 1.01, "r2scan_rvv10_gap_without_spin_orbit_coupling_eV": 0.72, "spin_orbit_coupling_included": true, "bare_ionisation_energy_eV": 5.16, "bare_electron_affinity_eV": 4.15}, "film": {"formula": "CdTe", "space_group": "F-43m", "lattice_lengths_A": [6.527, 6.527, 6.527], "face": "(110)", "cells_in_the_ending": 1, "outer_planes_before_relaxing": "CdTe, CdTe at 2.3 Å", "on_the_relaxed_bare_face": "each element's outermost atom lies at a depth of 0.0 Å for Te and 0.8 Å for Cd", "note": "The lattice lengths are the unstrained crystal's, and the bare levels the strained film's.", "hse06_gap_eV": 1.29, "r2scan_rvv10_gap_without_spin_orbit_coupling_eV": 1.17, "spin_orbit_coupling_included": true, "bare_ionisation_energy_eV": 5.4, "bare_electron_affinity_eV": 4.11}, "fit": "3 cells of CdTe(110) on 4 of SiGe(110), with [1-1-2] along [1-10], in 86.5 Å² and 164 atoms; the film is strained by −2.2% and −2.2% in the plane and +2.3% along its normal", "values": {"valence_offset_eV": -0.87, "conduction_offset_eV": -0.59, "work_of_separation_J_per_m2": 1.03, "shortest_distance_across_A": 2.49, "interface_dipole_eV": -0.63, "alignment": "staggered (type II), with the lower conduction edge in CdTe and the higher valence edge in SiGe"}, "standard_errors": {}, "definitions": {"valence_offset_eV": "The film's valence edge less the substrate's.", "conduction_offset_eV": "The film's conduction edge less the substrate's.", "work_of_separation_J_per_m2": "The energy to part the interface into two relaxed slabs, with the film still strained.", "shortest_distance_across_A": "The shortest distance between an atom of the substrate and one of the film.", "interface_dipole_eV": "How far joining raises the film's levels against the substrate's, from where a common vacuum level puts them."}, "search": ["the learned potential PET-MAD, with D3's dispersion, relaxed 32 placings, and has a work of separation of 1.01 J/m² for this one", "SiGe ends, before relaxing and in one cell of its face, in SiGe, SiGe at 2.0 Å", "CdTe ends, before relaxing and in one cell of its face, in CdTe, CdTe at 2.3 Å", "the far face of SiGe, away from the interface, is capped with hydrogen, which the count of atoms includes"], "other_endings": [], "bonding": "shortest distance across 2.49 Å (Cd–Si, the film's atom first); contacts within 1.17 times their covalent radii and 0.7 Å of both atoms' shortest: Cd–Si 2.3 per nm² at 2.49–2.58 Å, Cd–Ge 2.3 per nm² at 2.57–2.66 Å, Te–Si 2.3 per nm² at 2.58–2.64 Å, Te–Ge 2.3 per nm² at 2.65–2.84 Å", "structure": {"cell_A": [[7.821, 0.0, 0.0], [0.0, 11.061, 0.0], [0.0, 0.0, 60.48]], "symbols": "Ge Si Ge Si Ge Si Ge Si Ge Si Ge Si Ge Si Ge Si Ge Si Ge Si Ge Si Ge Si H H Ge Si Ge Si Ge Si Ge Si Ge Si Ge Si Ge Si Ge Si Ge Si Ge Si Ge Si Ge Si H H Ge Si Ge Si Ge Si Ge Si Ge Si Ge Si Ge Si Ge Si Ge Si Ge Si Ge Si Ge Si H H Ge Si Ge Si Ge Si Ge Si Ge Si Ge Si Ge Si Ge Si Ge Si Ge Si Ge Si Ge Si H H Cd Te Cd Te Cd Te Cd Te Cd Te Cd Te Cd Te Cd Te Cd Te Cd Te Cd Te Cd Te Cd Te Cd Te Cd Te Cd Te Cd Te Cd Te Cd Te Cd Te Cd Te Cd Te Cd Te Cd Te Cd Te Cd Te Cd Te Cd Te Cd Te Cd Te", "substrate_atoms": 104, "positions_from_the_learned_potential_A": [[1.96, 2.75, 8.25], [3.92, 1.4, 8.23], [0.01, 0.0, 10.17], [1.96, 4.15, 10.17], [1.96, 2.77, 12.12], [0.0, 1.38, 12.12], [0.0, 0.0, 14.08], [1.96, 4.15, 14.08], [1.96, 2.77, 16.03], [0.0, 1.38, 16.03], [0.0, 5.53, 17.99], [1.96, 4.15, 17.99], [1.96, 2.77, 19.94], [0.0, 1.38, 19.94], [0.0, 0.0, 21.9], [1.96, 4.15, 21.9], [1.96, 2.77, 23.85], [0.0, 1.38, 23.85], [7.81, 0.05, 25.84], [1.98, 4.08, 25.87], [1.92, 2.79, 27.94], [0.01, 1.35, 27.88], [0.2, 10.96, 29.78], [1.78, 4.46, 29.76], [1.96, 3.64, 7.0], [3.92, 0.52, 7.03], [1.96, 8.28, 8.25], [3.92, 6.93, 8.23], [0.01, 5.53, 10.17], [1.96, 9.68, 10.17], [1.96, 8.3, 12.12], [0.0, 6.91, 12.12], [0.0, 5.53, 14.08], [1.96, 9.68, 14.08], [1.96, 8.3, 16.03], [0.0, 6.91, 16.03], [0.0, 11.06, 17.99], [1.96, 9.68, 17.99], [1.96, 8.3, 19.94], [0.0, 6.91, 19.94], [0.0, 5.53, 21.9], [1.96, 9.68, 21.9], [1.96, 8.3, 23.85], [0.0, 6.91, 23.85], [0.02, 5.45, 25.76], [1.95, 9.73, 25.77], [1.99, 8.26, 27.6], [7.82, 6.97, 27.57], [7.55, 5.74, 29.56], [2.05, 9.41, 29.64], [1.96, 9.17, 7.0], [3.92, 6.05, 7.03], [5.87, 2.75, 8.25], [0.01, 1.4, 8.23], [3.92, 0.0, 10.17], [5.87, 4.15, 10.17], [5.87, 2.77, 12.12], [3.91, 1.38, 12.12], [3.91, 0.0, 14.08], [5.87, 4.15, 14.08], [5.87, 2.77, 16.03], [3.91, 1.38, 16.03], [3.91, 5.53, 17.99], [5.87, 4.15, 17.99], [5.87, 2.77, 19.94], [3.91, 1.38, 19.94], [3.91, 0.0, 21.9], [5.87, 4.15, 21.9], [5.87, 2.77, 23.85], [3.91, 1.38, 23.85], [3.88, 0.08, 25.87], [5.87, 4.1, 25.82], [5.87, 2.79, 27.84], [3.92, 1.4, 27.93], [4.05, 10.74, 29.66], [5.64, 4.29, 29.71], [5.87, 3.64, 7.0], [0.01, 0.52, 7.03], [5.87, 8.28, 8.25], [0.01, 6.93, 8.23], [3.92, 5.53, 10.17], [5.87, 9.68, 10.17], [5.87, 8.3, 12.12], [3.91, 6.91, 12.12], [3.91, 5.53, 14.08], [5.87, 9.68, 14.08], [5.87, 8.3, 16.03], [3.91, 6.91, 16.03], [3.91, 11.06, 17.99], [5.87, 9.68, 17.99], [5.87, 8.3, 19.94], [3.91, 6.91, 19.94], [3.91, 5.53, 21.9], [5.87, 9.68, 21.9], [5.87, 8.3, 23.85], [3.91, 6.91, 23.85], [3.93, 5.48, 25.79], [5.83, 9.75, 25.78], [5.85, 8.27, 27.63], [3.9, 6.87, 27.72], [3.76, 5.8, 29.86], [6.15, 9.51, 29.65], [5.87, 9.17, 7.0], [0.01, 6.05, 7.03], [2.94, 4.87, 52.64], [2.73, 7.49, 53.48], [6.38, 4.55, 50.99], [1.23, 3.67, 50.84], [2.54, 4.6, 48.54], [2.59, 7.4, 48.54], [3.84, 8.28, 46.18], [1.29, 3.71, 46.18], [2.54, 4.6, 43.82], [2.59, 7.4, 43.82], [6.45, 4.6, 41.46], [1.29, 3.71, 41.46], [2.54, 4.6, 39.1], [2.59, 7.4, 39.09], [6.45, 4.6, 36.74], [1.29, 3.71, 36.73], [2.53, 4.73, 34.46], [2.57, 7.48, 34.24], [6.36, 3.51, 31.96], [1.4, 3.53, 32.13], [5.54, 1.18, 52.64], [5.34, 3.8, 53.48], [1.16, 0.86, 50.99], [3.84, 11.05, 50.84], [5.15, 0.91, 48.54], [5.2, 3.71, 48.54], [6.45, 4.6, 46.18], [3.89, 0.03, 46.18], [5.15, 0.91, 43.82], [5.2, 3.71, 43.82], [1.24, 0.91, 41.46], [3.89, 0.03, 41.46], [5.15, 0.91, 39.1], [5.2, 3.71, 39.09], [1.24, 0.91, 36.74], [3.89, 0.03, 36.73], [5.16, 1.02, 34.48], [5.18, 3.81, 34.41], [1.1, 0.7, 32.05], [3.82, 10.98, 32.28], [0.33, 8.56, 52.64], [0.12, 0.12, 53.48], [3.77, 8.23, 50.99], [6.45, 7.36, 50.84], [7.76, 8.28, 48.54], [7.8, 0.03, 48.54], [1.24, 0.91, 46.18], [6.5, 7.4, 46.18], [7.76, 8.28, 43.82], [7.8, 0.03, 43.82], [3.84, 8.28, 41.46], [6.5, 7.4, 41.46], [7.76, 8.28, 39.1], [7.8, 0.03, 39.09], [3.84, 8.28, 36.74], [6.5, 7.4, 36.73], [7.68, 8.23, 34.28], [7.73, 11.04, 34.46], [3.01, 7.83, 31.48], [6.66, 7.64, 31.43]], "relaxed_positions_A": [[1.96, 2.75, 8.25], [3.92, 1.4, 8.23], [0.01, 0.0, 10.17], [1.96, 4.15, 10.17], [1.96, 2.77, 12.12], [0.0, 1.38, 12.12], [0.0, 0.0, 14.08], [1.96, 4.15, 14.08], [1.96, 2.77, 16.03], [0.0, 1.38, 16.03], [0.0, 5.53, 17.99], [1.96, 4.15, 17.99], [1.96, 2.77, 19.94], [0.0, 1.38, 19.94], [0.0, 0.0, 21.9], [1.96, 4.15, 21.9], [1.96, 2.77, 23.85], [0.0, 1.38, 23.85], [7.81, 0.04, 25.84], [1.98, 4.1, 25.86], [1.91, 2.78, 27.92], [0.0, 1.34, 27.87], [0.18, 10.98, 29.81], [1.8, 4.44, 29.74], [1.96, 3.64, 7.0], [3.92, 0.52, 7.03], [1.96, 8.28, 8.25], [3.92, 6.93, 8.23], [0.01, 5.53, 10.17], [1.96, 9.68, 10.17], [1.96, 8.3, 12.12], [0.0, 6.91, 12.12], [0.0, 5.53, 14.08], [1.96, 9.68, 14.08], [1.96, 8.3, 16.03], [0.0, 6.91, 16.03], [0.0, 11.06, 17.99], [1.96, 9.68, 17.99], [1.96, 8.3, 19.94], [0.0, 6.91, 19.94], [0.0, 5.53, 21.9], [1.96, 9.68, 21.9], [1.96, 8.3, 23.85], [0.0, 6.91, 23.85], [0.01, 5.45, 25.76], [1.95, 9.72, 25.77], [1.99, 8.27, 27.62], [7.82, 6.98, 27.58], [7.55, 5.71, 29.54], [2.03, 9.43, 29.66], [1.96, 9.17, 7.0], [3.92, 6.05, 7.03], [5.87, 2.75, 8.25], [0.01, 1.4, 8.23], [3.92, 0.0, 10.17], [5.87, 4.15, 10.17], [5.87, 2.77, 12.12], [3.91, 1.38, 12.12], [3.91, 0.0, 14.08], [5.87, 4.15, 14.08], [5.87, 2.77, 16.03], [3.91, 1.38, 16.03], [3.91, 5.53, 17.99], [5.87, 4.15, 17.99], [5.87, 2.77, 19.94], [3.91, 1.38, 19.94], [3.91, 0.0, 21.9], [5.87, 4.15, 21.9], [5.87, 2.77, 23.85], [3.91, 1.38, 23.85], [3.88, 0.07, 25.86], [5.87, 4.1, 25.82], [5.88, 2.78, 27.83], [3.93, 1.39, 27.92], [4.05, 10.73, 29.67], [5.66, 4.26, 29.71], [5.87, 3.64, 7.0], [0.01, 0.52, 7.03], [5.87, 8.28, 8.25], [0.01, 6.93, 8.23], [3.92, 5.53, 10.17], [5.87, 9.68, 10.17], [5.87, 8.3, 12.12], [3.91, 6.91, 12.12], [3.91, 5.53, 14.08], [5.87, 9.68, 14.08], [5.87, 8.3, 16.03], [3.91, 6.91, 16.03], [3.91, 11.06, 17.99], [5.87, 9.68, 17.99], [5.87, 8.3, 19.94], [3.91, 6.91, 19.94], [3.91, 5.53, 21.9], [5.87, 9.68, 21.9], [5.87, 8.3, 23.85], [3.91, 6.91, 23.85], [3.93, 5.49, 25.8], [5.84, 9.74, 25.78], [5.85, 8.27, 27.65], [3.9, 6.86, 27.73], [3.78, 5.75, 29.86], [6.16, 9.51, 29.67], [5.87, 9.17, 7.0], [0.01, 6.05, 7.03], [2.97, 4.91, 52.6], [2.77, 7.54, 53.44], [6.41, 4.59, 50.94], [1.27, 3.72, 50.79], [2.58, 4.64, 48.49], [2.63, 7.44, 48.49], [3.88, 8.33, 46.13], [1.32, 3.76, 46.13], [2.58, 4.64, 43.77], [2.63, 7.44, 43.77], [6.49, 4.64, 41.41], [1.32, 3.76, 41.41], [2.58, 4.64, 39.05], [2.63, 7.44, 39.05], [6.49, 4.64, 36.69], [1.32, 3.76, 36.69], [2.52, 4.8, 34.39], [2.6, 7.54, 34.23], [6.42, 3.43, 31.93], [1.45, 3.49, 32.12], [5.58, 1.23, 52.6], [5.37, 3.85, 53.44], [1.2, 0.9, 50.94], [3.88, 11.09, 50.79], [5.19, 0.96, 48.49], [5.23, 3.76, 48.49], [6.49, 4.64, 46.13], [3.93, 0.07, 46.13], [5.19, 0.96, 43.77], [5.23, 3.76, 43.77], [1.27, 0.96, 41.41], [3.93, 0.07, 41.41], [5.19, 0.96, 39.05], [5.23, 3.76, 39.05], [1.27, 0.96, 36.69], [3.93, 0.07, 36.69], [5.13, 1.17, 34.41], [5.2, 3.94, 34.37], [1.11, 0.67, 32.09], [3.83, 10.96, 32.3], [0.37, 8.6, 52.6], [0.16, 0.16, 53.44], [3.81, 8.28, 50.94], [6.48, 7.41, 50.79], [7.79, 8.33, 48.49], [7.84, 0.07, 48.49], [1.27, 0.96, 46.13], [6.54, 7.44, 46.13], [7.79, 8.33, 43.77], [7.84, 0.07, 43.77], [3.88, 8.33, 41.41], [6.54, 7.44, 41.41], [7.79, 8.33, 39.05], [7.84, 0.07, 39.05], [3.88, 8.33, 36.69], [6.54, 7.44, 36.69], [7.71, 8.28, 34.17], [7.68, 11.07, 34.49], [2.98, 7.77, 31.4], [6.63, 7.61, 31.44]], "largest_force_eV_per_A": 0.027}, "notes_on_the_results": {"warnings": ["Alone, the slab of SiGe has states deep in its gap, as a face that isn't fully reconstructed does. Its bare levels, the dipole and the work may therefore be far from a real surface's, and so may the line-up where the crystals hardly bond.", "The joined cell has rearranged, moving an atom of Cd in CdTe by 1.2 Å, and another search could end elsewhere.", "The crystals have begun to react or mix, and the values include that. These atoms have lost at least half of their shortest bonds to their own crystal, and are bonded to the other: 1 Te of CdTe (from Cd to Si)."]}, "run_times": ["structure search with the learned potential PET-MAD and D3 (164 atoms): 241 s on 16 vCPUs (Intel Xeon).", "r²SCAN+rVV10 potentials and edges of a bulk crystal in our DFT code, 2 runs (2 atoms): 3 to 4 s each on 16 vCPUs (AMD EPYC).", "HSE06 band edges of a bulk crystal in our DFT code, 2 runs (2 atoms): 4 to 9 s each on 16 vCPUs (AMD EPYC).", "r²SCAN+rVV10 relaxation of a slab in our DFT code, 3 runs (60 to 164 atoms): 38 to 482 s each on 16 vCPUs (AMD EPYC).", "r²SCAN+rVV10 single point of a slab in our DFT code, 3 runs (60 to 164 atoms): 41 to 399 s each on 16 vCPUs (AMD EPYC, Intel Xeon)."]}